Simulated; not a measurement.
{"material": "Fm-3m K₂PtCl₆(111) on Fm-3m HfO₂(111)", "family": "junctions of semiconductors and insulators", "design": {"substrate": "HfO2 Fm-3m", "film": "K2PtCl6", "fit": 1}, "method": "One abrupt interface between two stoichiometric slabs in vacuum, at 0 K, with the film strained to the substrate. Indices are on the axes of each space group's standard setting. Each crystal was relaxed beforehand in r²SCAN+rVV10 in VASP. The learned potential PET-MAD ranked its faces and endings, and with D3 chose the arrangement, and but for magnetic metals and some other magnets set the film's thinning and inner displacements and each slab's far face, which DFT holds as they are. r²SCAN+rVV10 in our DFT code (PAW, 480 eV, dipole correction) relaxed up to 6 Å on each side of the interface, and the same atoms of each slab alone, for up to three pairs of endings. The values are those of the pair with the highest work of separation less the cost of its two cuts, which is the potential's less what the bare slabs gain in DFT. Band edges are those of the unstrained bulk crystals in HSE06, plus any spin–orbit shift from r²SCAN in VASP, lined up by the atoms' potentials in each slab's middle, and followed to the interface along any field there.", "check_against_measurements": {"summary": "The valence offsets were compared with published measurements on 103 pairs, whatever face was measured, and the conduction offsets on 40, many of them derived from measured gaps. They were 0.91 and 0.93 eV off (root mean square). Half of the valence offsets were within 0.38 eV, but 19 missed by over 1 eV, and the worst by 3.9 eV. Sorted afterwards, those with a face that is said to be made neutral by a partly filled plane, or with a warning of a field, did no better than predicting no change, and those with a gap of over 6 eV were about 1.2 eV off. The work and the dipole are unchecked. About a fifth of the library was added after this comparison: most of its magnets, ordered alloys and semimetals, every crystal of over 24 atoms, and those with Pr, Nd or a noble gas.", "properties": {"valence offset": {"bar": "missed, with a mean error in a change of 0.92 eV, against a bar of 0.35 and 1.76 for predicting no change", "least_change_taken_as_resolved": "0.95 eV"}, "conduction offset": {"bar": "missed, with a mean error in a change of 0.70 eV, against a bar of 0.35 and 1.42 for predicting no change", "least_change_taken_as_resolved": "0.95 eV"}}}, "known_limit": "Our DFT code often warns that a k-mesh, which is shifted off Γ, lacks the crystal's symmetry. For 107 bulk crystals with that warning, the HSE06 gaps were within 0.1 eV of VASP's. Its effect on the slabs is untested.", "warnings": ["Nothing tests how far the two crystals would react in time, or whether this interface could be grown. Other faces, endings or oxygen contents can give very different values."], "substrate": {"formula": "HfO2", "space_group": "Fm-3m", "lattice_lengths_A": [5.038, 5.038, 5.038], "face": "(111)", "cells_in_the_ending": 1, "outer_planes_before_relaxing": "O, Hf at 0.7 Å, O at 1.5 Å, O at 2.9 Å", "on_the_relaxed_bare_face": "each element's outermost atom lies at a depth of 0.0 Å for O and 0.8 Å for Hf", "hse06_gap_eV": 5.43, "r2scan_rvv10_gap_without_spin_orbit_coupling_eV": 4.29, "spin_orbit_coupling_included": true, "bare_ionisation_energy_eV": 7.86, "bare_electron_affinity_eV": 2.43}, "film": {"formula": "K2PtCl6", "space_group": "Fm-3m", "lattice_lengths_A": [9.662, 9.662, 9.662], "face": "(111)", "cells_in_the_ending": 1, "outer_planes_before_relaxing": "KCl₃, Pt at 1.4 Å, KCl₃ at 2.8 Å", "on_the_relaxed_bare_face": "each element's outermost atom lies at a depth of 0.0 Å for Cl, 0.3 Å for K and 1.3 Å for Pt", "note": "The lattice lengths are the unstrained crystal's, and the bare levels the strained film's.", "hse06_gap_eV": 2.92, "r2scan_rvv10_gap_without_spin_orbit_coupling_eV": 1.95, "spin_orbit_coupling_included": true, "bare_ionisation_energy_eV": 7.58, "bare_electron_affinity_eV": 4.65}, "fit": "1 cell of K₂PtCl₆(111) on 4 of HfO₂(111), with [01-1] along [10-1], in 44.0 Å² and 120 atoms; the film is strained by +4.3% and +4.3% in the plane and −2.9% along its normal", "values": {"valence_offset_eV": -0.48, "conduction_offset_eV": -2.99, "work_of_separation_J_per_m2": 0.4, "shortest_distance_across_A": 3.03, "interface_dipole_eV": -0.76, "alignment": "staggered (type II), with the lower conduction edge in K₂PtCl₆ and the higher valence edge in HfO₂"}, "standard_errors": {}, "definitions": {"valence_offset_eV": "The film's valence edge less the substrate's.", "conduction_offset_eV": "The film's conduction edge less the substrate's.", "work_of_separation_J_per_m2": "The energy to part the interface into two relaxed slabs, with the film still strained.", "shortest_distance_across_A": "The shortest distance between an atom of the substrate and one of the film.", "interface_dipole_eV": "How far joining raises the film's levels against the substrate's, from where a common vacuum level puts them."}, "search": ["the learned potential PET-MAD, with D3's dispersion, relaxed 32 placings, and has a work of separation of 0.47 J/m² for this one", "HfO₂ ends, before relaxing and in one cell of its face, in O, Hf at 0.7 Å, O at 1.5 Å, O at 2.9 Å", "K₂PtCl₆ ends, before relaxing and in one cell of its face, in KCl₃, Pt at 1.4 Å, KCl₃ at 2.8 Å"], "other_endings": [], "bonding": "shortest distance across 3.03 Å (Cl–O, the film's atom first); contacts within 1.17 times their covalent radii and 0.7 Å of both atoms' shortest: Cl–Hf 6.8 per nm² at 3.05–3.07 Å, K–Hf 2.3 per nm² at 3.39 Å", "structure": {"cell_A": [[7.125, 0.0, 0.0], [-3.562, 6.17, 0.0], [0.0, 0.0, 53.76]], "symbols": "O Hf O O Hf O O Hf O O Hf O O Hf O O Hf O O Hf O O Hf O O Hf O O Hf O O Hf O O Hf O O Hf O O Hf O O Hf O O Hf O O Hf O O Hf O O Hf O O Hf O O Hf O O Hf O O Hf O O Hf O O Hf O O Hf O O Hf O O Hf O K Cl Cl Cl Pt Cl Cl Cl K K Cl Cl Cl Pt Cl Cl Cl K K Cl Cl Cl Pt Cl Cl Cl K K Cl Cl Cl Pt Cl Cl Cl K", "substrate_atoms": 84, "positions_from_the_learned_potential_A": [[0.0, 2.06, 6.76], [3.56, 6.16, 7.56], [1.78, 1.03, 8.29], [3.56, 6.17, 9.69], [1.78, 1.03, 10.43], [-0.0, 2.06, 11.16], [1.78, 1.03, 12.63], [0.0, 2.06, 13.35], [-0.0, 0.0, 14.08], [0.0, 2.06, 15.54], [-0.0, 0.0, 16.26], [1.78, 1.03, 16.99], [-0.0, 0.0, 18.44], [1.78, 1.03, 19.17], [0.0, 2.06, 19.9], [1.78, 1.08, 21.33], [-0.0, 2.05, 22.1], [-3.46, 6.13, 22.84], [-0.14, 2.0, 24.21], [7.1, 0.0, 25.03], [1.78, 1.17, 25.69], [-1.78, 5.14, 6.76], [5.34, 3.08, 7.56], [0.0, 4.11, 8.29], [5.34, 3.08, 9.69], [-0.01, 4.11, 10.43], [-1.78, 5.14, 11.16], [-0.0, 4.11, 12.63], [-1.78, 5.14, 13.35], [-1.78, 3.09, 14.08], [-1.78, 5.14, 15.54], [-1.78, 3.09, 16.26], [-0.0, 4.11, 16.99], [-1.78, 3.09, 18.44], [-0.0, 4.11, 19.17], [-1.78, 5.14, 19.9], [0.06, 4.09, 21.35], [-1.78, 5.14, 22.11], [-1.78, 3.17, 22.8], [-1.78, 5.11, 24.43], [5.34, 3.06, 25.02], [0.15, 4.05, 25.73], [3.56, 2.06, 6.76], [-0.0, 6.16, 7.56], [5.34, 1.03, 8.29], [0.0, 6.17, 9.69], [5.34, 1.03, 10.43], [3.56, 2.06, 11.16], [5.34, 1.03, 12.63], [3.56, 2.06, 13.35], [3.56, 0.0, 14.08], [3.56, 2.06, 15.54], [3.56, 0.0, 16.26], [5.34, 1.03, 16.99], [3.56, 0.0, 18.44], [5.34, 1.03, 19.17], [3.56, 2.06, 19.9], [5.34, 1.01, 21.42], [3.56, 2.05, 22.1], [-0.1, 6.13, 22.83], [3.7, 2.0, 24.21], [3.59, 0.0, 25.03], [5.34, 1.0, 25.88], [1.78, 5.14, 6.76], [1.78, 3.08, 7.56], [3.56, 4.11, 8.29], [1.78, 3.08, 9.69], [3.56, 4.11, 10.43], [1.78, 5.14, 11.16], [3.56, 4.11, 12.63], [1.78, 5.14, 13.35], [1.78, 3.09, 14.08], [1.78, 5.14, 15.54], [1.78, 3.09, 16.26], [3.56, 4.11, 16.99], [1.78, 3.09, 18.44], [3.56, 4.11, 19.17], [1.78, 5.14, 19.9], [3.5, 4.09, 21.35], [1.78, 5.14, 22.09], [1.78, 3.07, 22.88], [1.78, 5.28, 24.18], [1.78, 3.08, 24.93], [3.41, 4.05, 25.73], [5.35, 1.05, 46.7], [1.95, 0.93, 47.0], [3.58, 4.36, 47.0], [-0.2, 4.05, 47.0], [-1.78, 5.17, 45.69], [5.16, 3.27, 44.34], [-0.05, 5.96, 44.34], [0.22, 0.11, 44.34], [1.78, 3.11, 44.32], [-1.79, 5.17, 41.57], [1.86, 5.04, 41.55], [0.07, 2.21, 41.55], [3.41, 2.07, 41.54], [1.78, 3.11, 40.23], [1.7, 1.18, 38.92], [3.48, 4.01, 38.92], [0.14, 4.14, 38.92], [5.34, 1.06, 38.89], [1.78, 3.11, 36.16], [-1.71, 2.99, 36.13], [3.63, 0.15, 36.14], [6.97, 0.02, 36.13], [5.34, 1.05, 34.82], [1.7, 5.29, 33.5], [-0.08, 1.96, 33.5], [3.7, 2.08, 33.51], [-1.78, 5.17, 33.48], [5.34, 1.06, 30.84], [1.81, 0.89, 30.66], [3.7, 4.23, 30.67], [-0.13, 4.2, 30.66], [-1.78, 5.17, 29.29], [-1.79, 3.17, 28.03], [-0.05, 6.17, 28.04], [0.06, 0.01, 28.05], [1.79, 3.12, 28.35]], "relaxed_positions_A": [[0.0, 2.06, 6.76], [3.56, 6.16, 7.56], [1.78, 1.03, 8.29], [3.56, 6.17, 9.69], [1.78, 1.03, 10.43], [-0.0, 2.06, 11.16], [1.78, 1.03, 12.63], [0.0, 2.06, 13.35], [0.0, 0.0, 14.08], [0.0, 2.06, 15.54], [0.0, 0.0, 16.26], [1.78, 1.03, 16.99], [0.0, 0.0, 18.44], [1.78, 1.03, 19.17], [0.0, 2.06, 19.9], [1.78, 1.08, 21.34], [0.0, 2.05, 22.1], [-3.46, 6.12, 22.84], [-0.14, 1.98, 24.21], [7.11, 0.0, 25.02], [1.78, 1.17, 25.71], [-1.78, 5.14, 6.76], [5.34, 3.08, 7.56], [0.0, 4.11, 8.29], [5.34, 3.08, 9.69], [-0.01, 4.11, 10.43], [-1.78, 5.14, 11.16], [0.0, 4.11, 12.63], [-1.78, 5.14, 13.35], [-1.78, 3.09, 14.08], [-1.78, 5.14, 15.54], [-1.78, 3.09, 16.26], [0.0, 4.11, 16.99], [-1.78, 3.09, 18.44], [0.0, 4.11, 19.17], [-1.78, 5.14, 19.9], [0.05, 4.09, 21.35], [-1.78, 5.14, 22.1], [-1.78, 3.19, 22.82], [-1.78, 5.13, 24.46], [5.35, 3.06, 25.02], [0.14, 4.04, 25.73], [3.56, 2.06, 6.76], [-0.0, 6.16, 7.56], [5.34, 1.03, 8.29], [0.0, 6.17, 9.69], [5.34, 1.03, 10.43], [3.56, 2.06, 11.16], [5.34, 1.03, 12.63], [3.56, 2.06, 13.35], [3.56, 0.0, 14.08], [3.56, 2.06, 15.54], [3.56, 0.0, 16.26], [5.34, 1.03, 16.99], [3.56, 0.0, 18.44], [5.34, 1.03, 19.17], [3.56, 2.06, 19.9], [5.34, 1.02, 21.43], [3.56, 2.05, 22.1], [-0.1, 6.12, 22.84], [3.7, 1.98, 24.21], [3.58, 0.01, 25.02], [5.34, 1.01, 25.92], [1.78, 5.14, 6.76], [1.78, 3.08, 7.56], [3.56, 4.11, 8.29], [1.78, 3.08, 9.69], [3.56, 4.11, 10.43], [1.78, 5.14, 11.16], [3.56, 4.11, 12.63], [1.78, 5.14, 13.35], [1.78, 3.09, 14.08], [1.78, 5.14, 15.54], [1.78, 3.09, 16.26], [3.56, 4.11, 16.99], [1.78, 3.09, 18.44], [3.56, 4.11, 19.17], [1.78, 5.14, 19.9], [3.51, 4.09, 21.35], [1.78, 5.14, 22.09], [1.78, 3.07, 22.89], [1.78, 5.29, 24.19], [1.78, 3.08, 24.94], [3.42, 4.04, 25.73], [5.35, 1.05, 46.68], [1.96, 0.93, 46.98], [3.59, 4.36, 46.98], [-0.19, 4.05, 46.98], [-1.78, 5.17, 45.68], [5.17, 3.27, 44.32], [-0.04, 5.96, 44.32], [0.23, 0.11, 44.32], [1.79, 3.11, 44.3], [-1.78, 5.17, 41.55], [1.86, 5.04, 41.53], [0.08, 2.21, 41.53], [3.42, 2.07, 41.52], [1.78, 3.11, 40.22], [1.71, 1.18, 38.9], [3.49, 4.01, 38.9], [0.15, 4.14, 38.91], [5.35, 1.06, 38.87], [1.78, 3.11, 36.14], [-1.7, 2.99, 36.11], [3.64, 0.15, 36.12], [6.98, 0.02, 36.11], [5.35, 1.05, 34.8], [1.71, 5.29, 33.48], [-0.07, 1.96, 33.48], [3.71, 2.08, 33.49], [-1.78, 5.17, 33.46], [5.34, 1.06, 30.71], [1.82, 0.91, 30.69], [3.68, 4.24, 30.7], [-0.14, 4.19, 30.7], [-1.78, 5.17, 29.34], [-1.8, 3.18, 28.09], [-0.06, 6.13, 28.08], [0.08, -0.01, 28.08], [1.79, 3.14, 28.33]], "largest_force_eV_per_A": 0.005}, "run_times": ["structure search with the learned potential PET-MAD and D3 (120 atoms): 304 s on 16 vCPUs (AMD EPYC).", "r²SCAN+rVV10 potentials and edges of a bulk crystal in our DFT code, 2 runs (3 to 9 atoms): 7 to 11 s each on 16 vCPUs (AMD EPYC, Intel Xeon).", "HSE06 band edges of a bulk crystal in our DFT code, 2 runs (3 to 9 atoms): 8 to 14 s each on 16 vCPUs (AMD EPYC, Intel Xeon).", "r²SCAN+rVV10 relaxation of a slab in our DFT code, 3 runs (36 to 120 atoms): 70 to 1,002 s each on 16 vCPUs (AMD EPYC).", "r²SCAN+rVV10 single point of a slab in our DFT code, 3 runs (36 to 120 atoms): 28 to 257 s each on 16 vCPUs (AMD EPYC, Intel Xeon)."]}